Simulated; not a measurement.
{"series": "The wires of Co (hcp) along [10-10]", "what_changes": "the diameter, and with it the cross-section's shape and any surplus element", "about": "These values are gathered from the members' own records, and the series may have further members that aren't given here. A pair of members is compared in the methods that have both. The methods disagree on it if two put it in opposite orders, each by more than any stated margin, and it's otherwise too close to tell if one is within that margin. Signs are counted likewise. A percentage is null where the mean size is within the margin. Agreement between methods doesn't show that they're right.", "quantities": [{"quantity": "the ballistic conductance per area along [10-10], in 1/(fΩ m²)", "methods_and_checks": ["Plane-wave DFT in VASP, for perfect, free-standing cuts through the crystal, relaxed in PBEsol in their shortest repeat, and scaled to each other method's lattice. Sizes are nominal. The ballistic conductance counts the open channels at 300 K, and isn't a resistivity. It hasn't been checked against measurements."], "members": [{"member": "0.43 nm, of Co6", "note": "A start with moments didn't settle or gave no result, so a lower magnetic state may be missed. In PBEsol a start from larger moments didn't settle or gave no result.", "PBEsol": 1.51, "r²SCAN": 1.05, "RPBE": 1.3}, {"member": "0.56 nm, of Co10", "note": "A start with moments didn't settle or gave no result, so a lower magnetic state may be missed. In PBEsol a start from larger moments didn't settle or gave no result.", "PBEsol": 1.21, "r²SCAN": 1.35, "RPBE": 1.2}, {"member": "0.86 nm, of Co24", "note": "A start with moments didn't settle or gave no result, so a lower magnetic state may be missed. In PBEsol a start from larger moments didn't settle or gave no result.", "PBEsol": 0.988, "r²SCAN": 0.779, "RPBE": 1.01}, {"member": "0.93 nm, of Co28", "PBEsol": 0.898, "r²SCAN": 0.881, "RPBE": 0.918}, {"member": "1.19 nm, of Co46", "note": "A start with moments didn't settle or gave no result, so a lower magnetic state may be missed.", "PBEsol": 0.772, "r²SCAN": 0.786, "RPBE": 0.814}], "agreement": {"margin": 0.03, "all methods": {"on_each_member's_sign": {"agree": 5, "disagree": 0}, "on_each_pair's_order": {"agree": 7, "disagree": 2, "too_close_to_tell": 1}}, "r²SCAN against PBEsol": {"on_each_member's_sign": {"agree": 5, "disagree": 0}, "on_each_pair's_order": {"agree": 7, "disagree": 2, "too_close_to_tell": 1}, "mean_difference": -0.106, "mean_absolute_difference_as_percent_of_the_mean_size": 15.6, "mean_absolute_difference_in_changes_between_members_as_percent_of_their_mean_size": 79.6}, "RPBE against PBEsol": {"on_each_member's_sign": {"agree": 5, "disagree": 0}, "on_each_pair's_order": {"agree": 10, "disagree": 0}, "mean_difference": -0.0272, "mean_absolute_difference_as_percent_of_the_mean_size": 5.7, "mean_absolute_difference_in_changes_between_members_as_percent_of_their_mean_size": 30.0}}}, {"quantity": "the excess energy over the bulk and any surplus element, for the nominal surface, in J/m²", "methods_and_checks": ["Plane-wave DFT in VASP, for perfect, free-standing cuts through the crystal, relaxed in PBEsol in their shortest repeat, and scaled to each other method's lattice. Sizes are nominal. The ballistic conductance counts the open channels at 300 K, and isn't a resistivity. It hasn't been checked against measurements."], "members": [{"member": "0.43 nm, of Co6", "note": "A start with moments didn't settle or gave no result, so a lower magnetic state may be missed. In PBEsol a start from larger moments didn't settle or gave no result.", "PBEsol": 3.12, "r²SCAN": 2.78, "RPBE": 2.32}, {"member": "0.56 nm, of Co10", "note": "A start with moments didn't settle or gave no result, so a lower magnetic state may be missed. In PBEsol a start from larger moments didn't settle or gave no result.", "PBEsol": 3.12, "r²SCAN": 2.77, "RPBE": 2.32}, {"member": "0.86 nm, of Co24", "note": "A start with moments didn't settle or gave no result, so a lower magnetic state may be missed. In PBEsol a start from larger moments didn't settle or gave no result.", "PBEsol": 3.12, "r²SCAN": 2.72, "RPBE": 2.33}, {"member": "0.93 nm, of Co28", "PBEsol": 3.08, "r²SCAN": 2.7, "RPBE": 2.3}, {"member": "1.19 nm, of Co46", "note": "A start with moments didn't settle or gave no result, so a lower magnetic state may be missed.", "PBEsol": 3.04, "r²SCAN": 2.65, "RPBE": 2.27}], "agreement": {"margin": 0.03, "all methods": {"on_each_member's_sign": {"agree": 5, "disagree": 0}, "on_each_pair's_order": {"agree": 3, "disagree": 0, "too_close_to_tell": 7}}, "r²SCAN against PBEsol": {"on_each_member's_sign": {"agree": 5, "disagree": 0}, "on_each_pair's_order": {"agree": 6, "disagree": 0, "too_close_to_tell": 4}, "mean_difference": -0.372, "mean_absolute_difference_as_percent_of_the_mean_size": 12.0, "mean_absolute_difference_in_changes_between_members_as_percent_of_their_mean_size": 80.0}, "RPBE against PBEsol": {"on_each_member's_sign": {"agree": 5, "disagree": 0}, "on_each_pair's_order": {"agree": 3, "disagree": 0, "too_close_to_tell": 7}, "mean_difference": -0.788, "mean_absolute_difference_as_percent_of_the_mean_size": 25.5, "mean_absolute_difference_in_changes_between_members_as_percent_of_their_mean_size": 40.0}}}]}